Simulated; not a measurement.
{"material": "Pnma FeB(001) on F-43m AlP(110)", "family": "metals on semiconductors and insulators", "design": {"substrate": "AlP", "film": "FeB", "fit": 1}, "method": "One abrupt interface between two stoichiometric slabs in vacuum, at 0 K, with the film strained to the substrate. Indices are on the axes of each space group's standard setting. Each crystal was relaxed beforehand in r²SCAN+rVV10 in VASP. The learned potential PET-MAD ranked its faces and endings, and with D3 chose the arrangement, and but for magnetic metals and some other magnets set the film's thinning and inner displacements and each slab's far face, which DFT holds as they are. r²SCAN+rVV10 in our DFT code (PAW, 480 eV, dipole correction) relaxed up to 6 Å on each side of the interface, and the same atoms of each slab alone, for up to three pairs of endings. The values are those of the pair whose joined cell has the lowest energy in that DFT, once their unlike far faces are allowed for. The joined cells have the same atoms, and what one far face costs more than another is taken from single points of the same method, on slabs as wide as one repeat of the ending, which have those far faces, as the potential relaxed them, under the same top. Band edges are those of the unstrained bulk crystals in HSE06, plus any spin–orbit shift, lined up by the atoms' potentials in each slab's middle, and followed to the interface along any field there.", "check_against_measurements": {"summary": "The barriers were compared with published measurements on 249 pairs, whatever face was measured and with a pair's two barriers related by its measured gap, and were 0.45 eV off for electrons and 0.53 for holes (root mean square), with the largest misses on wide gaps. Their differences between two substrates under one metal beat predicting none, though for electrons only narrowly without the gaps of over 5 eV, but those between two metals on one substrate didn't: they were 0.44 eV off against 0.38, though 70% of those measured at 0.2 eV or more had the right sign. The works were compared with those of 62 pairs, mostly from liquid drops on ceramics or glass and then raised by 28% (the median by which the solid metals' calculated surface energies exceed their liquids' measured surface tensions), and were 0.76 J/m² too high on average, most of all on nitrides, SiC and diamond, and their differences were worse than predicting none (1.04 against 0.54 J/m²). The dipole is unchecked. Where two metals' barriers were calculated to differ by 0.65 eV or more, the measured difference was typically a third of that, so a ranking of metals is the calculation's, and may not hold in real contacts. The 25 electron barriers that were calculated at 0.6 eV or less, with 1.5 eV or more for holes, were 0.5 eV too low on average. About a fifth of the library was added after this comparison: most of its magnets, ordered alloys and semimetals, every crystal of over 24 atoms, and those with Pr, Nd or a noble gas. Eleven electron barriers with those metals, seven of them Cr's, were then 0.77 eV off, or 0.43 without Cr on BN, which was 2.2 eV too low. Three more were stopped unfinished.", "properties": {"electron barrier": {"bar": "missed, with an error in a change of substrate of 0.63 eV, against a bar of 0.40 and 1.31 for predicting no change", "least_change_taken_as_resolved": "0.65 eV"}, "hole barrier": {"bar": "missed, with an error in a change of substrate of 0.80 eV, against a bar of 0.40 and 1.71 for predicting no change", "least_change_taken_as_resolved": "0.8 eV"}}, "failed": {"a barrier's change between two metals on one substrate": "an error of 0.44 eV, against a bar of 0.40 and 0.38 for predicting no change", "work of separation": "an error in a change of 1.04 J/m², against a bar of 0.45 and 0.54 for predicting no change"}}, "known_limit": "Against measurements of liquid metals on crystals with a gap, this method's works of separation did worse than predicting no change. They are those of ideal, clean faces, and can be many times the measured ones, above all on diamond, SiC and nitrides. Our DFT code often warns that a k-mesh, which is shifted off Γ, lacks the crystal's symmetry. For 107 bulk crystals with that warning, the HSE06 gaps were within 0.1 eV of VASP's. Its effect on the slabs is untested.", "warnings": ["r²SCAN often makes a magnetic metal's moments too large, as it may FeB's.", "Nothing tests how far the two crystals would react in time, or whether this interface could be grown. Other faces, endings or oxygen contents can give very different values."], "caution": "Some of these results are doubtful; see the notes after them.", "substrate": {"formula": "AlP", "space_group": "F-43m", "lattice_lengths_A": [5.464, 5.464, 5.464], "face": "(110)", "cells_in_the_ending": 1, "outer_planes_before_relaxing": "AlP, AlP at 1.9 Å", "on_the_relaxed_bare_face": "each element's outermost atom lies at a depth of 0.0 Å for P and 0.6 Å for Al", "hse06_gap_eV": 2.27, "r2scan_rvv10_gap_without_spin_orbit_coupling_eV": 1.86, "spin_orbit_coupling_included": false, "bare_ionisation_energy_eV": 6.29, "bare_electron_affinity_eV": 4.03}, "film": {"formula": "FeB", "space_group": "Pnma", "lattice_lengths_A": [5.477, 2.916, 4.067], "face": "(001)", "cells_in_the_ending": 1, "outer_planes_before_relaxing": "FeB, FeB at 1.0 Å, FeB at 2.0 Å, FeB at 3.0 Å", "on_the_relaxed_bare_face": "each element's outermost atom lies at a depth of 0.0 Å for B and 0.0 Å for Fe", "note": "The lattice lengths are the unstrained crystal's, and the bare levels the strained film's.", "bare_work_function_eV": 4.68}, "fit": "4 cells of FeB(001) on 3 of AlP(110), with [100] along [001], in 63.3 Å² and 156 atoms; the film is strained by −0.2% and −0.6% in the plane and +0.5% along its normal", "values": {"electron_barrier_eV": 0.99, "hole_barrier_eV": 1.27, "work_of_separation_J_per_m2": 2.01, "shortest_distance_across_A": 2.24, "interface_dipole_eV": -0.33}, "standard_errors": {}, "definitions": {"electron_barrier_eV": "The substrate's conduction edge less the Fermi level.", "hole_barrier_eV": "The Fermi level less the substrate's valence edge.", "work_of_separation_J_per_m2": "The energy to part the interface into two relaxed slabs, with the film still strained.", "shortest_distance_across_A": "The shortest distance between an atom of the substrate and one of the film.", "interface_dipole_eV": "How far joining raises the film's levels against the substrate's, from where a common vacuum level puts them."}, "search": ["the learned potential PET-MAD, with D3's dispersion, relaxed 32 placings of 2 pairs of endings, and has a work of separation of 2.90 J/m² for this one", "AlP ends, before relaxing and in one cell of its face, in AlP, AlP at 1.9 Å", "FeB ends, before relaxing and in one cell of its face, in FeB, FeB at 1.0 Å, FeB at 2.0 Å, FeB at 3.0 Å", "the potential has no spin, and was given Cr in place of Fe", "in the search, magnetic FeB kept its bulk's structure throughout"], "other_endings": ["in the same DFT with FeB ending in FeB, FeB at 1.1 Å, FeB at 2.0 Å, which ranks 0.26 J/m² behind: electron barrier 1.11 eV, hole barrier 1.16 eV, dipole −0.41 eV and work of separation 1.99 J/m², with a bare work function of 4.72 eV for FeB and Fe–P nearest across (its joined cell's furthest atom, of Al, moved 0.32 Å)"], "bonding": "shortest distance across 2.24 Å (Fe–P, the film's atom first); contacts within 1.17 times their covalent radii and 0.7 Å of both atoms' shortest: Fe–P 7.9 per nm² at 2.24–2.78 Å, B–Al 7.9 per nm² at 2.30–2.32 Å, Fe–Al 11.1 per nm² at 2.55–2.95 Å", "magnetism": ["bulk FeB is ferromagnetic, with 2.2 µB on Fe and 2.0 µB for each formula unit, which came lowest from 10 collinear starts in VASP's r²SCAN before it was relaxed, by 5 meV for each magnetic atom; longer and non-collinear orders weren't tried, and the real crystal's may differ", "in our DFT code's spheres, which differ from VASP's, its magnetic atoms nearest the interface have 2.3 to 2.5 µB on Fe, against 2.6 µB on Fe at the bare face; inside the slab they have 2.0 to 2.1 µB on Fe", "with spins started as in the bulk, the joined cell has 102.6 µB, and its parts 102.5"], "moments_of_the_structures_atoms_bohr_magnetons": [0.0, -0.0, -0.0, 0.0, 0.0, -0.0, -0.0, 0.0, 0.0, -0.0, -0.0, 0.0, 0.0, -0.0, -0.0, 0.01, 0.01, 0.01, 0.01, 0.04, 0.0, 0.0, -0.0, 0.0, 0.0, -0.0, -0.0, 0.0, 0.0, -0.0, -0.0, 0.0, 0.0, 0.0, 0.0, 0.0, 0.01, 0.02, 0.01, 0.03, 0.0, 0.0, -0.0, 0.0, 0.0, -0.0, -0.0, 0.0, 0.0, -0.0, -0.0, 0.0, 0.0, 0.0, 0.0, 0.01, 0.01, 0.02, 0.01, 0.04, 2.69, -0.11, -0.06, 2.23, 2.06, -0.05, -0.05, 2.15, 2.1, -0.05, -0.05, 2.07, 2.07, -0.05, -0.06, 2.07, 2.19, -0.05, -0.05, 2.24, 2.29, -0.03, -0.04, 2.54, 2.7, -0.11, -0.07, 2.23, 2.07, -0.05, -0.05, 2.14, 2.1, -0.05, -0.05, 2.08, 2.07, -0.05, -0.06, 2.07, 2.09, -0.05, -0.05, 2.16, 2.17, -0.04, -0.06, 2.28, 2.7, -0.11, -0.07, 2.23, 2.07, -0.05, -0.05, 2.14, 2.1, -0.05, -0.05, 2.09, 2.05, -0.05, -0.05, 2.07, 2.09, -0.05, -0.05, 2.1, 1.84, -0.04, -0.06, 2.28, 2.69, -0.11, -0.06, 2.23, 2.07, -0.05, -0.05, 2.15, 2.1, -0.05, -0.05, 2.08, 2.07, -0.05, -0.06, 2.07, 2.19, -0.05, -0.05, 2.16, 2.17, -0.03, -0.06, 2.54], "structure": {"cell_A": [[0.0, 5.464, 0.0], [-11.59, 0.0, 0.0], [0.0, 0.0, 43.2]], "symbols": "Al P Al P Al P Al P Al P Al P Al P Al P Al P Al P Al P Al P Al P Al P Al P Al P Al P Al P Al P Al P Al P Al P Al P Al P Al P Al P Al P Al P Al P Al P Fe B B Fe Fe B B Fe Fe B B Fe Fe B B Fe Fe B B Fe Fe B B Fe Fe B B Fe Fe B B Fe Fe B B Fe Fe B B Fe Fe B B Fe Fe B B Fe Fe B B Fe Fe B B Fe Fe B B Fe Fe B B Fe Fe B B Fe Fe B B Fe Fe B B Fe Fe B B Fe Fe B B Fe Fe B B Fe Fe B B Fe Fe B B Fe", "substrate_atoms": 60, "positions_from_the_learned_potential_A": [[-5.8, 2.33, 7.14], [-7.73, 1.22, 6.54], [-7.73, 0.0, 8.56], [-5.8, 4.1, 8.65], [-5.79, 2.72, 10.59], [-7.73, 1.34, 10.55], [-7.73, 0.0, 12.5], [-5.8, 4.1, 12.5], [-5.8, 2.73, 14.43], [-7.73, 1.37, 14.43], [-7.73, 0.0, 16.36], [-5.8, 4.1, 16.36], [-5.8, 2.73, 18.29], [-7.73, 1.37, 18.29], [-7.73, 5.45, 20.21], [-5.82, 4.06, 20.28], [-5.77, 2.7, 22.26], [-7.73, 1.28, 22.2], [-7.72, 5.25, 24.05], [-5.15, 4.35, 23.98], [-1.94, 2.33, 7.14], [-3.87, 1.22, 6.54], [-3.86, 0.0, 8.56], [-1.93, 4.1, 8.65], [-1.93, 2.72, 10.59], [-3.86, 1.34, 10.55], [-3.86, 0.0, 12.5], [-1.93, 4.1, 12.5], [-1.93, 2.73, 14.43], [-3.86, 1.37, 14.43], [-3.86, 0.0, 16.36], [-1.93, 4.1, 16.36], [-1.93, 2.73, 18.29], [-3.86, 1.37, 18.29], [-3.91, 0.0, 20.21], [-1.93, 4.21, 20.1], [-1.93, 2.83, 21.93], [-3.8, 1.43, 22.08], [-3.45, 0.55, 24.22], [-1.93, 4.17, 23.89], [-9.66, 2.33, 7.14], [-0.0, 1.22, 6.54], [-0.0, 0.0, 8.56], [-9.66, 4.1, 8.65], [-9.66, 2.72, 10.59], [-11.59, 1.34, 10.55], [0.0, 0.0, 12.5], [-9.66, 4.1, 12.5], [-9.66, 2.73, 14.43], [0.0, 1.37, 14.43], [0.0, 0.0, 16.36], [-9.66, 4.1, 16.36], [-9.66, 2.73, 18.29], [0.0, 1.37, 18.29], [-11.55, 0.0, 20.21], [-9.64, 4.06, 20.28], [-9.69, 2.69, 22.26], [-0.07, 1.43, 22.08], [-0.42, 0.55, 24.23], [-10.3, 4.35, 23.98], [-3.38, 0.5, 36.66], [-1.93, 4.4, 36.65], [-3.38, 4.01, 35.71], [-1.93, 2.45, 35.69], [-1.93, 5.19, 34.62], [-3.38, 1.28, 34.6], [-1.93, 1.67, 33.67], [-3.38, 3.23, 33.65], [-3.38, 0.5, 32.58], [-1.93, 4.4, 32.56], [-3.38, 4.01, 31.62], [-1.93, 2.45, 31.6], [-1.93, 5.19, 30.53], [-3.38, 1.28, 30.52], [-1.93, 1.67, 29.58], [-3.38, 3.23, 29.56], [-3.38, 0.5, 28.49], [-1.93, 4.4, 28.47], [-3.38, 4.01, 27.54], [-1.93, 2.45, 27.52], [-1.93, 5.19, 26.45], [-3.38, 1.28, 26.43], [-1.93, 1.67, 25.49], [-3.38, 3.23, 25.47], [-6.28, 0.5, 36.66], [-4.83, 4.4, 36.65], [-6.28, 4.01, 35.71], [-4.83, 2.45, 35.69], [-4.83, 5.19, 34.62], [-6.28, 1.28, 34.6], [-4.83, 1.67, 33.67], [-6.28, 3.23, 33.65], [-6.28, 0.5, 32.58], [-4.83, 4.4, 32.56], [-6.28, 4.01, 31.62], [-4.83, 2.45, 31.6], [-4.83, 5.19, 30.53], [-6.28, 1.28, 30.52], [-4.83, 1.67, 29.58], [-6.28, 3.23, 29.56], [-6.28, 0.5, 28.49], [-4.83, 4.4, 28.47], [-6.28, 4.01, 27.54], [-4.83, 2.45, 27.52], [-4.83, 5.19, 26.45], [-6.28, 1.28, 26.43], [-4.83, 1.67, 25.49], [-6.28, 3.23, 25.47], [-9.18, 0.5, 36.66], [-7.73, 4.4, 36.65], [-9.18, 4.01, 35.71], [-7.73, 2.45, 35.69], [-7.73, 5.19, 34.62], [-9.18, 1.28, 34.6], [-7.73, 1.67, 33.67], [-9.18, 3.23, 33.65], [-9.18, 0.5, 32.58], [-7.73, 4.4, 32.56], [-9.18, 4.01, 31.62], [-7.73, 2.45, 31.6], [-7.73, 5.19, 30.53], [-9.18, 1.28, 30.52], [-7.73, 1.67, 29.58], [-9.18, 3.23, 29.56], [-9.18, 0.5, 28.49], [-7.73, 4.4, 28.47], [-9.18, 4.01, 27.54], [-7.73, 2.45, 27.52], [-7.73, 5.19, 26.45], [-9.18, 1.28, 26.43], [-7.73, 1.67, 25.49], [-9.18, 3.23, 25.47], [-0.48, 0.5, 36.66], [-10.62, 4.4, 36.65], [-0.48, 4.01, 35.71], [-10.62, 2.45, 35.69], [-10.62, 5.19, 34.62], [-0.48, 1.28, 34.6], [-10.62, 1.67, 33.67], [-0.48, 3.23, 33.65], [-0.48, 0.5, 32.58], [-10.62, 4.4, 32.56], [-0.48, 4.01, 31.62], [-10.62, 2.45, 31.6], [-10.62, 5.19, 30.53], [-0.48, 1.28, 30.52], [-10.62, 1.67, 29.58], [-0.48, 3.23, 29.56], [-0.48, 0.5, 28.49], [-10.62, 4.4, 28.47], [-0.48, 4.01, 27.54], [-10.62, 2.45, 27.52], [-10.62, 5.19, 26.45], [-0.48, 1.28, 26.43], [-10.62, 1.67, 25.49], [-0.48, 3.23, 25.47]], "relaxed_positions_A": [[-5.8, 2.33, 7.14], [-7.73, 1.22, 6.54], [-7.73, 0.0, 8.56], [-5.8, 4.1, 8.65], [-5.79, 2.72, 10.59], [-7.73, 1.34, 10.55], [-7.73, 0.0, 12.5], [-5.8, 4.1, 12.5], [-5.8, 2.73, 14.43], [-7.73, 1.37, 14.43], [-7.73, 0.0, 16.36], [-5.8, 4.1, 16.36], [-5.8, 2.73, 18.29], [-7.73, 1.37, 18.29], [-7.73, 5.5, 20.25], [-5.81, 4.11, 20.21], [-5.76, 2.75, 22.13], [-7.73, 1.4, 22.21], [-7.73, 5.37, 24.09], [-5.57, 4.32, 23.88], [-1.94, 2.33, 7.14], [-3.87, 1.22, 6.54], [-3.86, 0.0, 8.56], [-1.93, 4.1, 8.65], [-1.93, 2.72, 10.59], [-3.86, 1.34, 10.55], [-3.86, 0.0, 12.5], [-1.93, 4.1, 12.5], [-1.93, 2.73, 14.43], [-3.86, 1.37, 14.43], [-3.86, 0.0, 16.36], [-1.93, 4.1, 16.36], [-1.93, 2.73, 18.29], [-3.86, 1.37, 18.29], [-3.88, 0.01, 20.22], [-1.93, 4.17, 20.14], [-1.93, 2.79, 22.0], [-3.83, 1.42, 22.12], [-3.64, 0.36, 24.22], [-1.93, 4.18, 23.92], [-9.66, 2.33, 7.14], [-0.0, 1.22, 6.54], [-0.0, 0.0, 8.56], [-9.66, 4.1, 8.65], [-9.66, 2.72, 10.59], [-11.59, 1.34, 10.55], [0.0, 0.0, 12.5], [-9.66, 4.1, 12.5], [-9.66, 2.73, 14.43], [0.0, 1.37, 14.43], [0.0, 0.0, 16.36], [-9.66, 4.1, 16.36], [-9.66, 2.73, 18.29], [0.0, 1.37, 18.29], [-11.57, 0.01, 20.22], [-9.64, 4.11, 20.21], [-9.69, 2.75, 22.13], [-0.04, 1.42, 22.12], [-0.22, 0.36, 24.22], [-9.89, 4.32, 23.88], [-3.38, 0.48, 36.74], [-1.93, 4.38, 36.72], [-3.38, 3.99, 35.79], [-1.93, 2.43, 35.77], [-1.93, 5.16, 34.7], [-3.38, 1.26, 34.68], [-1.93, 1.65, 33.74], [-3.38, 3.21, 33.72], [-3.38, 0.48, 32.65], [-1.93, 4.38, 32.63], [-3.38, 3.99, 31.7], [-1.93, 2.43, 31.68], [-1.93, 5.16, 30.61], [-3.38, 1.26, 30.59], [-1.93, 1.65, 29.66], [-3.37, 3.21, 29.62], [-3.37, 0.5, 28.56], [-1.93, 4.37, 28.54], [-3.38, 4.0, 27.6], [-1.93, 2.41, 27.57], [-1.93, 5.15, 26.52], [-3.38, 1.25, 26.35], [-1.93, 1.65, 25.56], [-3.41, 3.23, 25.52], [-6.28, 0.48, 36.74], [-4.83, 4.38, 36.72], [-6.28, 3.99, 35.79], [-4.83, 2.43, 35.77], [-4.83, 5.16, 34.7], [-6.28, 1.26, 34.68], [-4.83, 1.65, 33.74], [-6.28, 3.21, 33.72], [-6.28, 0.48, 32.65], [-4.83, 4.38, 32.63], [-6.28, 3.99, 31.7], [-4.83, 2.43, 31.68], [-4.83, 5.16, 30.61], [-6.28, 1.26, 30.59], [-4.82, 1.65, 29.66], [-6.27, 3.2, 29.64], [-6.27, 0.48, 28.58], [-4.82, 4.38, 28.55], [-6.28, 4.0, 27.64], [-4.83, 2.43, 27.61], [-4.84, 5.15, 26.54], [-6.28, 1.21, 26.46], [-4.88, 1.67, 25.65], [-6.33, 3.16, 25.63], [-9.18, 0.48, 36.74], [-7.73, 4.38, 36.72], [-9.18, 3.99, 35.79], [-7.73, 2.43, 35.77], [-7.73, 5.16, 34.7], [-9.18, 1.26, 34.68], [-7.73, 1.65, 33.74], [-9.18, 3.21, 33.72], [-9.18, 0.48, 32.65], [-7.73, 4.38, 32.63], [-9.18, 3.99, 31.7], [-7.73, 2.43, 31.68], [-7.73, 5.16, 30.61], [-9.18, 1.26, 30.59], [-7.73, 1.65, 29.66], [-9.18, 3.2, 29.64], [-9.19, 0.48, 28.58], [-7.73, 4.38, 28.59], [-9.17, 4.0, 27.64], [-7.73, 2.42, 27.63], [-7.73, 5.2, 26.64], [-9.18, 1.21, 26.46], [-7.73, 1.6, 25.65], [-9.12, 3.16, 25.63], [-0.48, 0.48, 36.74], [-10.62, 4.38, 36.72], [-0.48, 3.99, 35.79], [-10.62, 2.43, 35.77], [-10.62, 5.16, 34.7], [-0.48, 1.26, 34.68], [-10.62, 1.65, 33.74], [-0.48, 3.21, 33.72], [-0.48, 0.48, 32.65], [-10.62, 4.38, 32.63], [-0.48, 3.99, 31.7], [-10.62, 2.43, 31.68], [-10.62, 5.16, 30.61], [-0.48, 1.26, 30.59], [-10.63, 1.65, 29.66], [-0.49, 3.21, 29.62], [-0.49, 0.5, 28.56], [-10.63, 4.38, 28.55], [-0.48, 4.0, 27.6], [-10.63, 2.43, 27.61], [-10.62, 5.15, 26.54], [-0.48, 1.25, 26.35], [-10.58, 1.67, 25.65], [-0.45, 3.24, 25.52]], "largest_force_eV_per_A": 0.076}, "notes_on_the_results": {"warnings": ["The comparison with measurements ranked the pairs of endings by their works of separation less the learned potential's costs of cutting their faces, and wasn't repeated with this ranking."]}, "run_times": ["structure search with the learned potential PET-MAD and D3 (156 atoms): 287 s on 16 vCPUs (AMD EPYC).", "r²SCAN+rVV10 potentials and edges of a bulk crystal in our DFT code (2 atoms): 12 s on 16 vCPUs (AMD EPYC).", "HSE06 band edges of a bulk crystal in our DFT code (2 atoms): 4 s on 16 vCPUs (AMD EPYC).", "r²SCAN+rVV10 relaxation of a slab in our DFT code, 5 runs (60 to 156 atoms): 31 to 1,837 s each on 16 vCPUs (AMD EPYC).", "r²SCAN+rVV10 single point of a slab in our DFT code, 2 runs (156 atoms): 390 to 393 s each on 60 vCPUs (Intel Xeon).", "r²SCAN+rVV10 single point of a slab in our DFT code, 3 runs (60 to 96 atoms): 35 to 69 s each on 16 vCPUs (AMD EPYC).", "r²SCAN+rVV10 single points of two or three slabs that differ in their far faces, for the ranking, in our DFT code (24 to 32 atoms): 127 s on 16 vCPUs (Intel Xeon).", "HSE06 band edges of AlP, at listed points and over the zone, in our DFT code (2 atoms): 7 s on 16 vCPUs (Intel Xeon)."]}